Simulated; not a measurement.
{"material": "P2₁/m Ta₂Se₃(10-1) on Pnma Bi₂S₃(100)", "family": "metals on semiconductors and insulators", "design": {"substrate": "Bi2S3", "film": "Ta2Se3", "fit": 1}, "method": "One abrupt interface between two stoichiometric slabs in vacuum, at 0 K, with the film strained to the substrate. Indices are on the axes of each space group's standard setting. Each crystal was relaxed beforehand in r²SCAN+rVV10 in VASP. The learned potential PET-MAD ranked its faces and endings, and with D3 chose the arrangement, and but for magnetic metals and some other magnets set the film's thinning and inner displacements and each slab's far face, which DFT holds as they are. r²SCAN+rVV10 in our DFT code (PAW, 480 eV, dipole correction) relaxed up to 6 Å on each side of the interface, and the same atoms of each slab alone, for up to three pairs of endings. The values are those of the pair with the highest work of separation less the cost of its two cuts, which is the potential's less what the bare slabs gain in DFT. Band edges are those of the unstrained bulk crystals in HSE06, plus any spin–orbit shift, lined up by the atoms' potentials in each slab's middle, and followed to the interface along any field there. The spin–orbit shifts of Bi₂S₃ are HSE06's own, on that build. They're how far the whole zone's edges move, against the mean potential, when the coupling is turned on.", "check_against_measurements": {"summary": "The barriers were compared with published measurements on 249 pairs, whatever face was measured and with a pair's two barriers related by its measured gap, and were 0.45 eV off for electrons and 0.53 for holes (root mean square), with the largest misses on wide gaps. Their differences between two substrates under one metal beat predicting none, though for electrons only narrowly without the gaps of over 5 eV, but those between two metals on one substrate didn't: they were 0.44 eV off against 0.38, though 70% of those measured at 0.2 eV or more had the right sign. The works were compared with those of 62 pairs, mostly from liquid drops on ceramics or glass and then raised by 28% (the median by which the solid metals' calculated surface energies exceed their liquids' measured surface tensions), and were 0.76 J/m² too high on average, most of all on nitrides, SiC and diamond, and their differences were worse than predicting none (1.04 against 0.54 J/m²). The dipole is unchecked. Where two metals' barriers were calculated to differ by 0.65 eV or more, the measured difference was typically a third of that, so a ranking of metals is the calculation's, and may not hold in real contacts. The 25 electron barriers that were calculated at 0.6 eV or less, with 1.5 eV or more for holes, were 0.5 eV too low on average. About a fifth of the library was added after this comparison: most of its magnets, ordered alloys and semimetals, every crystal of over 24 atoms, and those with Pr, Nd or a noble gas. Eleven electron barriers with those metals, seven of them Cr's, were then 0.77 eV off, or 0.43 without Cr on BN, which was 2.2 eV too low. Three more were stopped unfinished.", "properties": {"electron barrier": {"bar": "missed, with an error in a change of substrate of 0.63 eV, against a bar of 0.40 and 1.31 for predicting no change", "least_change_taken_as_resolved": "0.65 eV"}, "hole barrier": {"bar": "missed, with an error in a change of substrate of 0.80 eV, against a bar of 0.40 and 1.71 for predicting no change", "least_change_taken_as_resolved": "0.8 eV"}}, "failed": {"a barrier's change between two metals on one substrate": "an error of 0.44 eV, against a bar of 0.40 and 0.38 for predicting no change", "work of separation": "an error in a change of 1.04 J/m², against a bar of 0.45 and 0.54 for predicting no change"}}, "known_limit": "Against measurements of liquid metals on crystals with a gap, this method's works of separation did worse than predicting no change. They are those of ideal, clean faces, and can be many times the measured ones, above all on diamond, SiC and nitrides.", "warnings": ["Nothing tests how far the two crystals would react in time, or whether this interface could be grown. Other faces, endings or oxygen contents can give very different values."], "caution": "Some of these results are doubtful; see the notes after them.", "substrate": {"formula": "Bi2S3", "space_group": "Pnma", "lattice_lengths_A": [11.379, 3.986, 11.102], "face": "(100)", "cells_in_the_ending": 1, "outer_planes_before_relaxing": "S, Bi at 0.6 Å, S at 1.0 Å, S at 1.9 Å", "on_the_relaxed_bare_face": "each element's outermost atom lies at a depth of 0.0 Å for S and 0.8 Å for Bi", "hse06_gap_eV": 1.47, "r2scan_rvv10_gap_without_spin_orbit_coupling_eV": 1.64, "spin_orbit_coupling_included": true, "bare_ionisation_energy_eV": 6.13, "bare_electron_affinity_eV": 4.66}, "film": {"formula": "Ta2Se3", "space_group": "P2_1/m", "lattice_lengths_A": [6.552, 3.415, 9.216], "face": "(10-1)", "cells_in_the_ending": 1, "outer_planes_before_relaxing": "Se₂, Se at 0.5 Å, Ta at 0.8 Å, Ta₂ at 1.8 Å", "on_the_relaxed_bare_face": "each element's outermost atom lies at a depth of 0.0 Å for Se and 1.0 Å for Ta", "note": "The lattice lengths are the unstrained crystal's, and the bare levels the strained film's.", "bare_work_function_eV": 4.61}, "fit": "4 cells of Ta₂Se₃(10-1) on 3 of Bi₂S₃(100), with [1-21] along [011], in 132.8 Å² and 200 atoms; the film is strained by +0.3% and −2.2% in the plane and +1.1% along its normal", "values": {"electron_barrier_eV": null, "hole_barrier_eV": null, "work_of_separation_J_per_m2": 0.35, "shortest_distance_across_A": 2.83, "interface_dipole_eV": null}, "standard_errors": {"electron_barrier_eV": null, "hole_barrier_eV": null, "interface_dipole_eV": null}, "definitions": {"electron_barrier_eV": "The substrate's conduction edge less the Fermi level.", "hole_barrier_eV": "The Fermi level less the substrate's valence edge.", "work_of_separation_J_per_m2": "The energy to part the interface into two relaxed slabs, with the film still strained.", "shortest_distance_across_A": "The shortest distance between an atom of the substrate and one of the film.", "interface_dipole_eV": "How far joining raises the film's levels against the substrate's, from where a common vacuum level puts them.", "standard_errors": "Rough allowances for tied endings, a field in a slab, charge in r²SCAN's bands or a semimetal's gap on the k-mesh. They aren't statistical, and leave out the method's own error."}, "search": ["the learned potential PET-MAD, with D3's dispersion, relaxed 32 placings, and has a work of separation of 0.39 J/m² for this one", "Bi₂S₃ ends, before relaxing and in one cell of its face, in S, Bi at 0.6 Å, S at 1.0 Å, S at 1.9 Å", "Ta₂Se₃ ends, before relaxing and in one cell of its face, in Se₂, Se at 0.5 Å, Ta at 0.8 Å, Ta₂ at 1.8 Å"], "other_endings": [], "bonding": "shortest distance across 2.83 Å (Ta–S, the film's atom first); contacts within 1.17 times their covalent radii and 0.7 Å of both atoms' shortest: Ta–S 0.8 per nm² at 2.83 Å", "structure": {"cell_A": [[3.986, 11.102, 0.0], [-11.959, 0.0, 0.0], [0.0, 0.0, 48.0]], "symbols": "S Bi S S Bi Bi S S Bi S S Bi S S Bi Bi S S Bi S S Bi S S Bi Bi S S Bi S S Bi S S Bi Bi S S Bi S S Bi S S Bi Bi S S Bi S S Bi S S Bi Bi S S Bi S S Bi S S Bi Bi S S Bi S S Bi S S Bi Bi S S Bi S S Bi S S Bi Bi S S Bi S S Bi S S Bi Bi S S Bi S S Bi S S Bi Bi S S Bi S S Bi S S Bi Bi S S Bi S Se Se Se Ta Ta Ta Ta Se Se Se Se Se Se Ta Ta Ta Ta Se Se Se Se Se Se Ta Ta Ta Ta Se Se Se Se Se Se Ta Ta Ta Ta Se Se Se Se Se Se Ta Ta Ta Ta Se Se Se Se Se Se Ta Ta Ta Ta Se Se Se Se Se Se Ta Ta Ta Ta Se Se Se Se Se Se Ta Ta Ta Ta Se Se Se", "substrate_atoms": 120, "positions_from_the_learned_potential_A": [[-6.98, 2.11, 7.07], [-4.99, 0.49, 7.83], [-4.99, 5.05, 8.03], [-6.98, 9.66, 9.05], [-6.99, 3.84, 9.24], [-4.99, 7.55, 9.82], [-4.99, 1.47, 10.17], [-6.98, 6.19, 11.0], [-6.98, 10.81, 11.4], [-4.99, 9.01, 12.05], [-6.98, 3.41, 12.86], [-4.98, 5.19, 13.47], [-4.98, 0.63, 13.91], [-6.98, 6.98, 14.74], [-6.98, 1.94, 15.13], [-4.98, 9.17, 15.46], [-4.98, 4.12, 15.86], [-6.98, 10.47, 16.69], [-6.98, 5.91, 17.12], [-4.98, 7.69, 17.74], [-6.98, 2.14, 18.55], [-4.98, 0.36, 19.16], [-4.98, 4.92, 19.6], [-6.98, 9.67, 20.43], [-6.98, 3.62, 20.82], [-4.98, 7.49, 21.15], [-4.98, 1.43, 21.55], [-6.98, 6.18, 22.38], [-6.98, 10.74, 22.81], [-4.98, 8.96, 23.43], [-6.94, 3.43, 24.25], [-4.95, 5.27, 24.84], [-4.9, 0.72, 25.3], [-7.01, 6.97, 26.11], [-6.95, 2.01, 26.49], [-4.97, 9.38, 26.85], [-4.97, 4.11, 27.23], [-6.87, 10.62, 28.26], [-6.92, 5.93, 28.45], [-4.98, 7.65, 28.97], [-3.0, 2.11, 7.07], [-1.01, 0.49, 7.83], [-1.01, 5.05, 8.03], [-3.0, 9.66, 9.05], [-3.0, 3.84, 9.24], [-1.0, 7.55, 9.82], [-1.0, 1.47, 10.17], [-3.0, 6.19, 11.0], [-3.0, 10.81, 11.4], [-1.0, 9.01, 12.05], [-2.99, 3.41, 12.86], [-1.0, 5.19, 13.47], [-1.0, 0.63, 13.91], [-2.99, 6.98, 14.74], [-2.99, 1.94, 15.13], [-1.0, 9.17, 15.46], [-1.0, 4.12, 15.86], [-2.99, 10.47, 16.69], [-2.99, 5.91, 17.12], [-1.0, 7.69, 17.74], [-2.99, 2.14, 18.55], [-1.0, 0.36, 19.16], [-1.0, 4.92, 19.6], [-2.99, 9.67, 20.43], [-2.99, 3.62, 20.82], [-1.0, 7.49, 21.15], [-1.0, 1.43, 21.55], [-2.99, 6.18, 22.38], [-2.99, 10.74, 22.81], [-1.0, 8.96, 23.43], [-2.92, 3.47, 24.3], [-0.93, 5.29, 24.84], [-1.0, 0.61, 25.37], [-2.98, 7.02, 26.02], [-2.97, 2.03, 26.54], [-0.94, 9.38, 26.87], [-0.92, 4.16, 27.25], [-2.97, 10.5, 28.12], [-2.98, 5.98, 28.37], [-1.02, 7.65, 28.92], [-10.97, 2.11, 7.07], [-8.98, 0.49, 7.83], [-8.98, 5.05, 8.03], [0.99, 9.66, 9.05], [0.99, 3.84, 9.24], [-8.97, 7.55, 9.82], [-8.98, 1.47, 10.17], [0.99, 6.19, 11.0], [0.99, 10.81, 11.4], [2.98, 9.01, 12.05], [1.0, 3.41, 12.86], [-8.97, 5.19, 13.47], [-8.97, 0.63, 13.91], [1.0, 6.98, 14.74], [-10.96, 1.94, 15.13], [2.99, 9.17, 15.46], [-8.97, 4.12, 15.86], [1.0, 10.47, 16.69], [1.0, 5.91, 17.12], [-8.97, 7.69, 17.74], [-10.96, 2.14, 18.55], [-8.97, 0.36, 19.16], [-8.97, 4.92, 19.6], [1.0, 9.67, 20.43], [1.0, 3.62, 20.82], [-8.97, 7.49, 21.15], [-8.97, 1.43, 21.55], [1.0, 6.18, 22.38], [1.0, 10.74, 22.81], [2.99, 8.96, 23.43], [0.99, 3.43, 24.24], [-8.92, 5.27, 24.85], [-8.95, 0.7, 25.27], [1.11, 7.03, 26.09], [-10.92, 2.03, 26.51], [3.03, 9.49, 27.11], [-8.95, 4.1, 27.24], [0.99, 10.58, 28.36], [1.0, 5.96, 28.41], [-8.85, 7.63, 29.34], [-4.15, 10.96, 40.83], [-6.52, 3.04, 40.93], [-3.12, 3.31, 40.52], [-2.64, 5.75, 39.98], [-8.06, 1.99, 39.2], [-5.05, 1.99, 39.1], [-2.51, 3.76, 37.96], [-1.96, 6.25, 37.61], [-6.6, 0.93, 37.41], [-5.09, 4.03, 37.29], [-2.39, 3.8, 35.05], [-8.85, 1.36, 34.88], [-5.5, 1.62, 34.61], [-4.95, 4.11, 34.27], [-2.31, 5.67, 33.2], [-7.41, 0.42, 33.02], [-4.82, 2.09, 32.23], [-4.32, 4.53, 31.7], [-0.89, 4.84, 31.23], [-7.28, 2.46, 31.3], [-10.13, 2.64, 40.83], [-8.51, 5.81, 40.93], [-5.11, 6.08, 40.52], [-4.63, 8.53, 39.98], [-10.05, 4.77, 39.2], [-7.04, 4.77, 39.1], [-4.5, 6.54, 37.96], [-3.95, 9.03, 37.61], [-8.59, 3.71, 37.41], [-7.09, 6.8, 37.29], [-4.39, 6.61, 34.97], [1.17, 4.13, 34.73], [-7.48, 4.38, 34.61], [-6.97, 6.86, 34.29], [-4.57, 8.81, 33.24], [-9.24, 2.99, 33.01], [-6.79, 4.89, 32.24], [-6.28, 7.34, 31.83], [-2.96, 7.59, 31.58], [-9.31, 5.13, 31.43], [-0.16, 5.41, 40.83], [1.45, 8.59, 40.93], [-7.11, 8.86, 40.52], [-10.61, 0.2, 39.98], [-0.09, 7.54, 39.2], [-9.03, 7.54, 39.1], [-6.49, 9.31, 37.96], [-9.93, 0.7, 37.61], [1.37, 6.48, 37.41], [2.88, 9.58, 37.29], [-6.4, 9.37, 35.04], [-0.88, 6.91, 34.9], [2.47, 7.17, 34.53], [3.03, 9.65, 34.23], [-10.3, 0.17, 33.17], [0.55, 5.94, 33.04], [-8.79, 7.66, 32.1], [-8.29, 10.14, 31.72], [-4.87, 10.38, 31.26], [0.63, 8.0, 31.46], [-2.15, 8.19, 40.83], [-4.53, 0.26, 40.93], [-1.13, 0.53, 40.52], [-0.65, 2.97, 39.98], [-2.08, 10.32, 39.2], [0.93, 10.32, 39.1], [-0.51, 0.99, 37.96], [0.03, 3.48, 37.61], [-0.62, 9.26, 37.41], [-3.1, 1.25, 37.29], [-0.39, 1.04, 34.94], [-2.82, 9.74, 34.77], [0.52, 9.95, 34.61], [-2.96, 1.33, 34.25], [-0.58, 3.2, 33.18], [-1.28, 8.6, 33.08], [1.17, 10.45, 32.21], [-2.35, 1.79, 31.68], [-10.93, 2.03, 31.44], [-1.34, 10.75, 31.4]], "relaxed_positions_A": [[-6.98, 2.11, 7.07], [-4.99, 0.49, 7.83], [-4.99, 5.05, 8.03], [-6.98, 9.66, 9.05], [-6.99, 3.84, 9.24], [-4.99, 7.55, 9.82], [-4.99, 1.47, 10.17], [-6.98, 6.19, 11.0], [-6.98, 10.81, 11.4], [-4.99, 9.01, 12.05], [-6.98, 3.41, 12.86], [-4.98, 5.19, 13.47], [-4.98, 0.63, 13.91], [-6.98, 6.98, 14.74], [-6.98, 1.94, 15.13], [-4.98, 9.17, 15.46], [-4.98, 4.12, 15.86], [-6.98, 10.47, 16.69], [-6.98, 5.91, 17.12], [-4.98, 7.69, 17.74], [-6.98, 2.14, 18.55], [-4.98, 0.36, 19.16], [-4.98, 4.92, 19.6], [-6.98, 9.67, 20.43], [-6.98, 3.62, 20.82], [-4.98, 7.49, 21.15], [-4.98, 1.43, 21.55], [-6.98, 6.18, 22.38], [-6.98, 10.74, 22.81], [-4.98, 8.96, 23.43], [-6.97, 3.42, 24.21], [-4.97, 5.24, 24.85], [-4.92, 0.71, 25.25], [-7.01, 6.96, 26.12], [-6.97, 1.98, 26.44], [-4.99, 9.36, 26.85], [-4.99, 4.08, 27.23], [-6.89, 10.62, 28.22], [-6.94, 5.97, 28.48], [-4.97, 7.68, 28.97], [-3.0, 2.11, 7.07], [-1.01, 0.49, 7.83], [-1.01, 5.05, 8.03], [-3.0, 9.66, 9.05], [-3.0, 3.84, 9.24], [-1.0, 7.55, 9.82], [-1.0, 1.47, 10.17], [-3.0, 6.19, 11.0], [-3.0, 10.81, 11.4], [-1.0, 9.01, 12.05], [-2.99, 3.41, 12.86], [-1.0, 5.19, 13.47], [-1.0, 0.63, 13.91], [-2.99, 6.98, 14.74], [-2.99, 1.94, 15.13], [-1.0, 9.17, 15.46], [-1.0, 4.12, 15.86], [-2.99, 10.47, 16.69], [-2.99, 5.91, 17.12], [-1.0, 7.69, 17.74], [-2.99, 2.14, 18.55], [-1.0, 0.36, 19.16], [-1.0, 4.92, 19.6], [-2.99, 9.67, 20.43], [-2.99, 3.62, 20.82], [-1.0, 7.49, 21.15], [-1.0, 1.43, 21.55], [-2.99, 6.18, 22.38], [-2.99, 10.74, 22.81], [-1.0, 8.96, 23.43], [-2.93, 3.46, 24.25], [-0.94, 5.28, 24.86], [-1.0, 0.6, 25.33], [-3.0, 6.98, 26.01], [-2.98, 2.01, 26.47], [-0.95, 9.36, 26.86], [-0.94, 4.15, 27.25], [-2.98, 10.53, 28.08], [-3.0, 5.99, 28.38], [-1.05, 7.66, 28.91], [-10.97, 2.11, 7.07], [-8.98, 0.49, 7.83], [-8.98, 5.05, 8.03], [0.99, 9.66, 9.05], [0.99, 3.84, 9.24], [-8.97, 7.55, 9.82], [-8.98, 1.47, 10.17], [0.99, 6.19, 11.0], [0.99, 10.81, 11.4], [2.98, 9.01, 12.05], [1.0, 3.41, 12.86], [-8.97, 5.19, 13.47], [-8.97, 0.63, 13.91], [1.0, 6.98, 14.74], [-10.96, 1.94, 15.13], [2.99, 9.17, 15.46], [-8.97, 4.12, 15.86], [1.0, 10.47, 16.69], [1.0, 5.91, 17.12], [-8.97, 7.69, 17.74], [-10.96, 2.14, 18.55], [-8.97, 0.36, 19.16], [-8.97, 4.92, 19.6], [1.0, 9.67, 20.43], [1.0, 3.62, 20.82], [-8.97, 7.49, 21.15], [-8.97, 1.43, 21.55], [1.0, 6.18, 22.38], [1.0, 10.74, 22.81], [2.99, 8.96, 23.43], [0.99, 3.43, 24.22], [-8.96, 5.24, 24.88], [-8.98, 0.69, 25.23], [1.09, 7.01, 26.11], [-10.94, 2.0, 26.47], [3.02, 9.44, 27.09], [-8.96, 4.09, 27.26], [0.97, 10.58, 28.3], [0.98, 5.96, 28.46], [-8.86, 7.67, 29.31], [-4.15, 10.96, 40.88], [-6.52, 3.03, 40.99], [-3.12, 3.3, 40.57], [-2.64, 5.74, 40.03], [-8.06, 1.98, 39.26], [-5.05, 1.99, 39.15], [-2.51, 3.76, 38.01], [-1.96, 6.25, 37.67], [-6.6, 0.93, 37.47], [-5.1, 4.02, 37.35], [-2.4, 3.81, 35.07], [-8.82, 1.39, 34.9], [-5.48, 1.63, 34.65], [-4.94, 4.1, 34.27], [-2.27, 5.68, 33.2], [-7.41, 0.42, 33.03], [-4.83, 2.11, 32.25], [-4.3, 4.55, 31.71], [-0.85, 4.87, 31.23], [-7.28, 2.47, 31.28], [-10.13, 2.63, 40.88], [-8.51, 5.81, 40.99], [-5.11, 6.08, 40.57], [-4.63, 8.52, 40.03], [-10.05, 4.76, 39.26], [-7.04, 4.76, 39.15], [-4.5, 6.53, 38.01], [-3.95, 9.02, 37.67], [-8.59, 3.7, 37.47], [-7.09, 6.8, 37.35], [-4.39, 6.61, 34.99], [1.17, 4.14, 34.78], [-7.45, 4.41, 34.65], [-6.96, 6.88, 34.28], [-4.62, 8.83, 33.23], [-9.23, 3.04, 33.04], [-6.79, 4.88, 32.25], [-6.3, 7.35, 31.82], [-2.94, 7.62, 31.62], [-9.28, 5.16, 31.4], [-0.16, 5.41, 40.88], [1.45, 8.58, 40.99], [-7.11, 8.85, 40.57], [-10.61, 0.19, 40.03], [-0.09, 7.54, 39.26], [-9.03, 7.54, 39.15], [-6.49, 9.31, 38.01], [-9.93, 0.7, 37.67], [1.37, 6.48, 37.47], [2.88, 9.57, 37.35], [-6.4, 9.38, 35.08], [-0.84, 6.9, 34.89], [2.48, 7.19, 34.58], [3.03, 9.65, 34.23], [-10.27, 0.21, 33.19], [0.6, 5.91, 33.03], [-8.81, 7.69, 32.14], [-8.28, 10.15, 31.73], [-4.85, 10.43, 31.25], [0.64, 8.03, 31.45], [-2.15, 8.18, 40.88], [-4.53, 0.26, 40.99], [-1.13, 0.53, 40.57], [-0.65, 2.97, 40.03], [-2.08, 10.31, 39.26], [0.93, 10.31, 39.15], [-0.52, 0.98, 38.01], [0.03, 3.47, 37.67], [-0.62, 9.25, 37.47], [-3.1, 1.25, 37.35], [-0.39, 1.06, 34.97], [-2.85, 9.73, 34.79], [0.54, 9.97, 34.65], [-2.96, 1.34, 34.26], [-0.56, 3.23, 33.18], [-1.25, 8.63, 33.11], [1.17, 10.45, 32.23], [-2.35, 1.81, 31.72], [-10.9, 2.06, 31.44], [-1.34, 10.76, 31.41]], "largest_force_eV_per_A": 0.055}, "notes_on_the_results": {"warnings": ["The comparison with measurements had no search of the whole zone, and took every spin–orbit shift from r²SCAN, so it doesn't test how the edges of Bi₂S₃ are found here."], "why_null": "Values of electron_barrier_eV, hole_barrier_eV and interface_dipole_eV that aren't known to be sound are left out."}, "run_times": ["structure search with the learned potential PET-MAD and D3 (200 atoms): 391 s on 16 vCPUs (Intel Xeon).", "r²SCAN+rVV10 potentials and edges of a bulk crystal in our DFT code (20 atoms): 10 s on 16 vCPUs (Intel Xeon).", "HSE06 band edges of a bulk crystal in our DFT code (20 atoms): 10 s on 60 vCPUs (AMD EPYC).", "r²SCAN+rVV10 relaxation of a slab in our DFT code, 3 runs (80 to 200 atoms): 113 to 1,073 s each on 16 vCPUs (AMD EPYC).", "r²SCAN+rVV10 single point of a slab in our DFT code, 2 runs (120 to 200 atoms): 134 to 480 s each on 60 vCPUs (AMD EPYC).", "r²SCAN+rVV10 single point of a slab in our DFT code (80 atoms): 149 s on 16 vCPUs (Intel Xeon).", "HSE06 band edges of Bi₂S₃, at listed points and over the zone, in our DFT code (20 atoms): 26 s on 16 vCPUs (AMD EPYC).", "HSE06 band edges of Bi₂S₃ over the zone, without and with spin–orbit coupling, each started from r²SCAN, in our DFT code (20 atoms): 191 s on 16 vCPUs (Intel Xeon)."]}